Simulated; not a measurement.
{"formula": "KAc(SO4)2", "space_group": "P-1", "property": "effective masses", "method": {"name": "r²SCAN without spin–orbit coupling or phonons, as the bare bands' conductivity masses, averaged over each edge's carriers at 300 K", "program": "The DFT code and BoltzTraP2 26.3.1"}, "notes": ["A carrier's mass is the harmonic mean over directions.", "The distance to the next band is the least at one k-point, among the states within 0.1 eV of the edge.", "Values are capped at 50 mₑ. A heavier mass is only rough, and the interpolation's noise can make it far too light.", "Coordinates of k are in the reciprocal axes of the conventional cell.", "The remaining notes are on the crystal's structure and ground state.", "The gap in r²SCAN is typically 20 to 30% too narrow, by our tests."], "caution": "Some of these results are doubtful; see the notes after them.", "structure": {"cell": {"a": 5.453, "b": 7.109, "c": 8.637, "alpha": 87.51, "beta": 88.43, "gamma": 90.16}, "sites": [["K", "2i", 0.2516, 0.1556, 0.3183], ["Ac", "2i", 0.2022, 0.3266, 0.8037], ["S", "2i", 0.2622, 0.6804, 0.4322], ["S", "2i", 0.2654, 0.8098, 0.9486], ["O", "2i", 0.0428, 0.8039, 0.4236], ["O", "2i", 0.0779, 0.6635, 0.9142], ["O", "2i", 0.1864, 0.8888, 0.0967], ["O", "2i", 0.2479, 0.5493, 0.3029], ["O", "2i", 0.2636, 0.5802, 0.5846], ["O", "2i", 0.2814, 0.9548, 0.8223], ["O", "2i", 0.488, 0.7955, 0.4094], ["O", "2i", 0.4936, 0.285, 0.0373]], "relaxed_in": "r²SCAN", "starting_structure": "a guess, made by putting other elements into another crystal's structure, and relaxing or resizing it with learned potentials"}, "values": {"electron_mass_mₑ": 0.52, "electron_masses_by_direction_mₑ": {"at 15° from [11−1]": 0.49, "at 22° from [1−10]": 0.52, "at 8° from [101]": 0.57}, "electron_density_of_states_mass_mₑ": 0.52, "effective_density_of_conduction_states_at_300_K_per_cm3": 9.3e+18, "conduction_bottom_at": "Γ", "distance_to_the_next_conduction_band_eV": 0.47, "hole_mass_mₑ": 13, "hole_masses_by_direction_mₑ": {"at 7° from the normal to the bc plane": 5.8, "at 15° from [01−1]": 20, "at 2° from [011]": "over 50"}, "hole_density_of_states_mass_mₑ": 13, "effective_density_of_valence_states_at_300_K_per_cm3": 1.1e+21, "valence_top_at": "near k = (0.04, −0.23, 0.12)", "distance_to_the_next_valence_band_eV": 0.03}, "ground_state": {"method": "r²SCAN", "program": "dft", "energy_above_hull_meV_per_atom": 0, "magnetic_order": "none"}, "notes_on_the_results": {"notes": ["Holes, whose edge lies at a point near k = (0.04, −0.23, 0.12): 5.80 mₑ at 7° from the normal to the bc plane, 19.9 at 15° from [01−1] and 210 at 2° from [011], with a harmonic mean of 13.2. Their density-of-states mass, with all bands and valleys, is 12.5 mₑ. At the edge's own wavevector, the next band lies 0.13 eV lower. Among the states within 0.1 eV of the edge, that vertical distance falls to about 0.03 eV."], "on_the_method": {"known_error": "We have no test on bands as narrow as its holes', whose masses depend strongly on the functional, and whose real carriers often hop as small polarons, while in our tests the electrons' masses of 12 semiconductors were 8% off HSE06's."}}, "run_times": {"this_property": ["r²SCAN single point with band energies, 5 runs (24 atoms, 36 k-points): from 11 s (bands at 82 k-points) to 92 s (bands at 320 k-points) on 16 vCPUs, summing to 3.9 min.", "r²SCAN single point with band energies (24 atoms, 36 k-points, bands at 1 k-point): 42 s on 4 vCPUs (Intel Xeon).", "BoltzTraP2, band interpolation and Boltzmann transport (24 atoms, 10 bands, 596 irreducible k-points): 7 s on 4 vCPUs (AMD EPYC).", "Together these used 66 vCPU-minutes."]}}